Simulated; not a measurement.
{"series": "The Σ99 (771)[1-10] symmetric tilt boundary in diamond crystals", "what_changes": "the crystal", "about": "These values are gathered from the members' own records, and the series may have further members that aren't given here. A pair of members is compared in the methods that have both. The methods disagree on it if two put it in opposite orders, each by more than any stated margin, and it's otherwise too close to tell if one is within that margin. Signs are counted likewise. A percentage is null where the mean size is within the margin. Agreement between methods doesn't show that they're right.", "quantities": [{"quantity": "the boundary's energy, in J/m²", "methods_and_checks": [{"for": ["C", "Ge"], "about": "DFT at 0 K in the DFT code, on the lowest form that a search with potentials found, but for any that was set aside. r²SCAN relaxed it, and HSE06 and PBEsol are single points, scaled to their own bulk volumes. The parted faces keep the boundary's repeat, with no larger reconstruction, and may keep part of the boundary. A larger repeat or a further search may find a weaker cut. Our energies of semiconductors' boundaries have no lab check, as we found no usable measurement in Si or Ge."}, {"for": ["Si"], "about": "DFT at 0 K in the DFT code, on the lowest form that a search with potentials found, but for any that was set aside. r²SCAN relaxed it, and HSE06 and PBEsol are single points, scaled to their own bulk volumes. The parted faces keep the boundary's repeat, or a small multiple of it, with no larger reconstruction, and may keep part of the boundary. A larger repeat or a further search may find a weaker cut. Our energies of semiconductors' boundaries have no lab check, as we found no usable measurement in Si or Ge."}], "members": [{"member": "C", "note": "Few or none of the search's random starts led straight to this form, so a lower one may well exist. With all its atoms free, the cleaved cell's thin grains or its second boundary changed, and r²SCAN's work of separation was 6.63 J/m². So the half of it around that boundary was held, which can leave the work a few per cent high.", "r²SCAN": 2.457, "HSE06": 2.534, "PBEsol": 2.393}, {"member": "Ge", "note": "Few or none of the search's random starts led straight to this form, so a lower one may well exist. The grains are distorted even in their middles (an atom's neighbours lie up to 0.17 Å from their places), so the two boundaries interact. ", "r²SCAN": 0.423, "HSE06": 0.428, "PBEsol": 0.361}, {"member": "Si", "note": "Few or none of the search's random starts led straight to this form, so a lower one may well exist. On average its cut runs about 4 Å to one side of the boundary's plane, so one face may keep most or all of the boundary. The grains are distorted even in their middles (an atom's neighbours lie up to 0.17 Å from their places), so the two boundaries interact. ", "r²SCAN": 0.513, "HSE06": 0.512, "PBEsol": 0.452}], "agreement": {"margin": 0.02, "all methods": {"on_each_member's_sign": {"agree": 3, "disagree": 0}, "on_each_pair's_order": {"agree": 3, "disagree": 0}}, "HSE06 against r²SCAN": {"on_each_member's_sign": {"agree": 3, "disagree": 0}, "on_each_pair's_order": {"agree": 3, "disagree": 0}, "mean_difference": 0.027, "mean_absolute_difference_as_percent_of_the_mean_size": 2.4, "mean_absolute_difference_in_changes_between_members_as_percent_of_their_mean_size": 3.8}, "PBEsol against r²SCAN": {"on_each_member's_sign": {"agree": 3, "disagree": 0}, "on_each_pair's_order": {"agree": 3, "disagree": 0}, "mean_difference": -0.0623, "mean_absolute_difference_as_percent_of_the_mean_size": 5.5, "mean_absolute_difference_in_changes_between_members_as_percent_of_their_mean_size": 0.1}}}, {"quantity": "the work of separation, in J/m²", "methods_and_checks": [{"for": ["C", "Ge"], "about": "DFT at 0 K in the DFT code, on the lowest form that a search with potentials found, but for any that was set aside. r²SCAN relaxed it, and HSE06 and PBEsol are single points, scaled to their own bulk volumes. The parted faces keep the boundary's repeat, with no larger reconstruction, and may keep part of the boundary. A larger repeat or a further search may find a weaker cut. Our energies of semiconductors' boundaries have no lab check, as we found no usable measurement in Si or Ge."}, {"for": ["Si"], "about": "DFT at 0 K in the DFT code, on the lowest form that a search with potentials found, but for any that was set aside. r²SCAN relaxed it, and HSE06 and PBEsol are single points, scaled to their own bulk volumes. The parted faces keep the boundary's repeat, or a small multiple of it, with no larger reconstruction, and may keep part of the boundary. A larger repeat or a further search may find a weaker cut. Our energies of semiconductors' boundaries have no lab check, as we found no usable measurement in Si or Ge."}], "members": [{"member": "C", "note": "Few or none of the search's random starts led straight to this form, so a lower one may well exist. With all its atoms free, the cleaved cell's thin grains or its second boundary changed, and r²SCAN's work of separation was 6.63 J/m². So the half of it around that boundary was held, which can leave the work a few per cent high.", "r²SCAN": 7.4, "HSE06": 8.49, "PBEsol": 8.08}, {"member": "Ge", "note": "Few or none of the search's random starts led straight to this form, so a lower one may well exist. The grains are distorted even in their middles (an atom's neighbours lie up to 0.17 Å from their places), so the two boundaries interact. ", "r²SCAN": 2.01, "HSE06": 2.03, "PBEsol": 1.81}, {"member": "Si", "note": "Few or none of the search's random starts led straight to this form, so a lower one may well exist. On average its cut runs about 4 Å to one side of the boundary's plane, so one face may keep most or all of the boundary. The grains are distorted even in their middles (an atom's neighbours lie up to 0.17 Å from their places), so the two boundaries interact. ", "r²SCAN": 2.81, "HSE06": 2.83, "PBEsol": 2.61}], "agreement": {"margin": 0.04, "all methods": {"on_each_member's_sign": {"agree": 3, "disagree": 0}, "on_each_pair's_order": {"agree": 3, "disagree": 0}}, "HSE06 against r²SCAN": {"on_each_member's_sign": {"agree": 3, "disagree": 0}, "on_each_pair's_order": {"agree": 3, "disagree": 0}, "mean_difference": 0.377, "mean_absolute_difference_as_percent_of_the_mean_size": 9.2, "mean_absolute_difference_in_changes_between_members_as_percent_of_their_mean_size": 19.9}, "PBEsol against r²SCAN": {"on_each_member's_sign": {"agree": 3, "disagree": 0}, "on_each_pair's_order": {"agree": 3, "disagree": 0}, "mean_difference": 0.0933, "mean_absolute_difference_as_percent_of_the_mean_size": 8.8, "mean_absolute_difference_in_changes_between_members_as_percent_of_their_mean_size": 16.3}}}, {"quantity": "the excess volume, in Å³/Å²", "methods_and_checks": [{"for": ["C", "Ge"], "about": "DFT at 0 K in the DFT code, on the lowest form that a search with potentials found, but for any that was set aside. r²SCAN relaxed it, and HSE06 and PBEsol are single points, scaled to their own bulk volumes. The parted faces keep the boundary's repeat, with no larger reconstruction, and may keep part of the boundary. A larger repeat or a further search may find a weaker cut. Our energies of semiconductors' boundaries have no lab check, as we found no usable measurement in Si or Ge."}, {"for": ["Si"], "about": "DFT at 0 K in the DFT code, on the lowest form that a search with potentials found, but for any that was set aside. r²SCAN relaxed it, and HSE06 and PBEsol are single points, scaled to their own bulk volumes. The parted faces keep the boundary's repeat, or a small multiple of it, with no larger reconstruction, and may keep part of the boundary. A larger repeat or a further search may find a weaker cut. Our energies of semiconductors' boundaries have no lab check, as we found no usable measurement in Si or Ge."}], "members": [{"member": "C", "note": "Few or none of the search's random starts led straight to this form, so a lower one may well exist. With all its atoms free, the cleaved cell's thin grains or its second boundary changed, and r²SCAN's work of separation was 6.63 J/m². So the half of it around that boundary was held, which can leave the work a few per cent high.", "r²SCAN": 0.05}, {"member": "Ge", "note": "Few or none of the search's random starts led straight to this form, so a lower one may well exist. The grains are distorted even in their middles (an atom's neighbours lie up to 0.17 Å from their places), so the two boundaries interact. ", "r²SCAN": 0.03}, {"member": "Si", "note": "Few or none of the search's random starts led straight to this form, so a lower one may well exist. On average its cut runs about 4 Å to one side of the boundary's plane, so one face may keep most or all of the boundary. The grains are distorted even in their middles (an atom's neighbours lie up to 0.17 Å from their places), so the two boundaries interact. ", "r²SCAN": 0.0}]}]}